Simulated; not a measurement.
{"material": "amorphous Si₆₇Al₃₃ oxide", "family": "silicate, aluminate and oxynitride glasses", "design": {"Al": 33, "Mg": 0, "Sr": 0, "La": 0, "Y": 0, "Sc": 0, "Ta": 0, "Ti": 0, "nitrogen": 0}, "nominal_atomic_percent": {"Si": 23.63, "Al": 11.64, "O": 64.73}, "method": "One small cell of this glass, which a learned potential quenched from the melt. r²SCAN in the DFT code relaxed the atoms without spin, in a cell whose volume the potential had set, and HSE06 was run on the result. A gap lies between a cell's highest filled and lowest empty levels at Γ, so tail and defect states count. The formation energy is from the elements' crystals and O₂ and N₂ molecules, with no correction. The quench is many orders of magnitude faster than any real melt's, and the glass has no hydrogen or pores, so a deposited film may be denser or lighter. This composition may crystallise or unmix when it is really melted.", "check_against_measurements": "None of these values has been checked against measurements.", "atoms_in_the_cell": {"Al": 8, "O": 50, "Si": 19}, "shows_crystalline_order": false, "formation_energy_ev_per_atom": -2.928, "r2scan_gap_ev": 5.057, "hse06_gap_ev": 6.183, "relaxation": {"converged": true, "steps": 5, "energy_change_ev": -0.068, "largest_force_left_ev_per_angstrom": 0.018}, "structure_from_the_learned_potential": {"cubic_cell_side_angstrom": 10.328, "positions_angstrom": {"Al": [[2.776, 9.296, 2.139], [8.804, 4.377, 3.233], [8.751, 4.217, 8.756], [6.422, 6.211, 3.856], [4.545, 8.004, 0.477], [0.085, 9.023, 3.82], [8.786, 9.733, 1.748], [0.0, 0.703, 6.443]], "O": [[5.657, 0.037, 4.112], [0.511, 7.068, 6.568], [1.428, 10.177, 9.026], [5.655, 2.656, 8.635], [3.413, 3.193, 2.581], [5.693, 2.525, 3.524], [9.666, 3.767, 10.137], [8.417, 3.249, 7.379], [3.996, 3.836, 7.011], [4.579, 9.104, 1.929], [4.889, 1.646, 6.062], [9.502, 10.04, 0.208], [4.602, 8.664, 9.239], [7.031, 4.668, 9.613], [5.364, 5.052, 3.088], [9.708, 1.909, 5.296], [1.665, 5.274, 0.453], [8.014, 5.93, 2.92], [7.287, 1.835, 5.396], [1.697, 8.81, 3.369], [3.92, 6.615, 7.564], [1.401, 7.173, 9.065], [9.705, 0.23, 3.129], [6.157, 7.862, 3.509], [3.506, 1.367, 8.265], [9.176, 8.189, 2.757], [9.636, 5.618, 8.282], [9.037, 2.709, 2.809], [0.257, 7.3, 1.159], [5.704, 6.734, 0.404], [7.095, 9.837, 1.937], [3.168, 9.198, 7.21], [1.255, 2.045, 3.61], [4.268, 4.756, 9.369], [9.571, 0.844, 7.983], [1.245, 2.866, 1.22], [8.284, 6.731, 0.446], [1.901, 5.025, 7.773], [5.662, 8.348, 6.808], [8.214, 7.792, 6.209], [10.078, 9.396, 5.591], [6.427, 6.067, 5.622], [8.588, 4.217, 4.928], [2.784, 7.815, 0.901], [9.998, 5.074, 2.06], [5.487, 3.386, 0.982], [1.673, 0.852, 6.541], [2.634, 0.669, 1.824], [7.023, 6.787, 8.311], [9.648, 8.7, 8.219]], "Si": [[5.556, 3.82, 9.764], [1.532, 6.898, 0.308], [4.519, 2.353, 7.47], [8.39, 2.923, 5.834], [9.168, 6.717, 1.84], [9.673, 8.189, 6.697], [10.1, 10.063, 9.049], [5.838, 1.505, 4.757], [4.984, 3.604, 2.546], [10.011, 1.762, 3.629], [3.518, 5.09, 7.933], [2.23, 2.141, 2.281], [4.331, 8.204, 7.732], [6.996, 6.37, 9.873], [5.938, 9.302, 2.905], [6.795, 7.176, 6.715], [0.759, 6.169, 7.932], [0.476, 4.206, 0.822], [2.456, 0.221, 7.785]]}}, "structure_relaxed_by_dft": {"cubic_cell_side_angstrom": 10.328, "positions_angstrom": {"Al": [[2.766, 9.295, 2.155], [8.813, 4.385, 3.242], [8.769, 4.213, 8.765], [6.402, 6.22, 3.878], [4.536, 7.984, 0.483], [0.077, 9.029, 3.83], [8.78, 9.722, 1.74], [10.322, 0.701, 6.45]], "O": [[5.642, 0.064, 4.094], [0.525, 7.066, 6.571], [1.436, 10.173, 9.01], [5.65, 2.665, 8.619], [3.411, 3.188, 2.598], [5.723, 2.567, 3.52], [9.66, 3.754, 10.159], [8.423, 3.255, 7.379], [4.003, 3.84, 6.981], [4.575, 9.075, 1.952], [4.881, 1.653, 6.04], [9.529, 10.038, 0.221], [4.591, 8.625, 9.242], [7.035, 4.666, 9.61], [5.332, 5.081, 3.083], [9.708, 1.908, 5.293], [1.649, 5.276, 0.435], [7.999, 5.921, 2.93], [7.286, 1.843, 5.4], [1.683, 8.819, 3.378], [3.947, 6.61, 7.527], [1.444, 7.182, 9.049], [9.69, 0.231, 3.133], [6.186, 7.886, 3.557], [3.51, 1.366, 8.237], [9.173, 8.178, 2.761], [9.67, 5.608, 8.297], [9.058, 2.723, 2.811], [0.229, 7.318, 1.104], [5.696, 6.714, 0.443], [7.088, 9.835, 1.92], [3.172, 9.192, 7.2], [1.27, 2.012, 3.607], [4.274, 4.765, 9.34], [9.574, 0.834, 7.993], [1.244, 2.857, 1.226], [8.263, 6.736, 0.453], [1.913, 5.017, 7.778], [5.669, 8.372, 6.801], [8.224, 7.75, 6.232], [10.064, 9.378, 5.604], [6.403, 6.064, 5.643], [8.571, 4.228, 4.933], [2.769, 7.808, 0.915], [10.007, 5.091, 2.07], [5.462, 3.406, 0.976], [1.668, 0.835, 6.525], [2.656, 0.666, 1.811], [6.983, 6.799, 8.329], [9.667, 8.686, 8.242]], "Si": [[5.545, 3.823, 9.752], [1.526, 6.898, 0.301], [4.514, 2.36, 7.447], [8.387, 2.931, 5.837], [9.169, 6.709, 1.832], [9.674, 8.172, 6.723], [10.116, 10.059, 9.051], [5.842, 1.528, 4.744], [4.973, 3.625, 2.546], [10.017, 1.763, 3.623], [3.534, 5.095, 7.895], [2.236, 2.131, 2.277], [4.335, 8.203, 7.719], [6.971, 6.365, 9.884], [5.94, 9.305, 2.919], [6.781, 7.184, 6.725], [0.784, 6.175, 7.931], [0.483, 4.203, 0.826], [2.462, 0.211, 7.768]]}}, "run_times": ["a learned potential's quench at 7 K/ps in LAMMPS, 4 melts to a run, 4 runs (397 atoms): 6,862 to 6,905 s each on 4 vCPUs (AMD EPYC).", "a learned potential's quench of 6 small cells in LAMMPS (82 atoms): 236 s on 4 vCPUs (AMD EPYC).", "r²SCAN relaxation, 6 runs (77 to 82 atoms): 14 to 37 s each on 16 vCPUs (AMD EPYC, Intel Xeon).", "r²SCAN single point, 6 runs (77 to 82 atoms): 8 to 21 s each on 16 vCPUs (AMD EPYC, Intel Xeon).", "HSE06 single point, 6 runs (77 to 82 atoms): 16 to 22 s each on 16 vCPUs (AMD EPYC, Intel Xeon)."]}